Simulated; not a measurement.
{"material": "Pnma CoB(001) on P-3m1 ZrSe₂(0001)", "family": "metals on semiconductors and insulators", "design": {"substrate": "ZrSe2", "film": "CoB", "fit": 1}, "method": "One abrupt interface between two stoichiometric slabs in vacuum, at 0 K, with the film strained to the substrate. Indices are on the axes of each space group's standard setting. Each crystal was relaxed beforehand in r²SCAN+rVV10 in VASP. The learned potential PET-MAD ranked its faces and endings, and with D3 chose the arrangement, and but for magnetic metals and some other magnets set the film's thinning and inner displacements and each slab's far face, which DFT holds as they are. r²SCAN+rVV10 in our DFT code (PAW, 480 eV, dipole correction) relaxed up to 6 Å on each side of the interface, and the same atoms of each slab alone, for up to three pairs of endings. The values are those of the pair with the highest work of separation less the cost of its two cuts, which is the potential's less what the bare slabs gain in DFT. Band edges are those of the unstrained bulk crystals in HSE06, plus any spin–orbit shift from r²SCAN in VASP, lined up by the atoms' potentials in each slab's middle, and followed to the interface along any field there.", "check_against_measurements": {"summary": "The barriers were compared with published measurements on 249 pairs, whatever face was measured and with a pair's two barriers related by its measured gap, and were 0.45 eV off for electrons and 0.53 for holes (root mean square), with the largest misses on wide gaps. Their differences between two substrates under one metal beat predicting none, though for electrons only narrowly without the gaps of over 5 eV, but those between two metals on one substrate didn't: they were 0.44 eV off against 0.38, though 70% of those measured at 0.2 eV or more had the right sign. The works were compared with those of 62 pairs, mostly from liquid drops on ceramics or glass and then raised by 28% (the median by which the solid metals' calculated surface energies exceed their liquids' measured surface tensions), and were 0.76 J/m² too high on average, most of all on nitrides, SiC and diamond, and their differences were worse than predicting none (1.04 against 0.54 J/m²). The dipole is unchecked. Where two metals' barriers were calculated to differ by 0.65 eV or more, the measured difference was typically a third of that, so a ranking of metals is the calculation's, and may not hold in real contacts. The 25 electron barriers that were calculated at 0.6 eV or less, with 1.5 eV or more for holes, were 0.5 eV too low on average. About a fifth of the library was added after this comparison: most of its magnets, ordered alloys and semimetals, every crystal of over 24 atoms, and those with Pr, Nd or a noble gas. Eleven electron barriers with those metals, seven of them Cr's, were then 0.77 eV off, or 0.43 without Cr on BN, which was 2.2 eV too low. Three more were stopped unfinished.", "properties": {"electron barrier": {"bar": "missed, with an error in a change of substrate of 0.63 eV, against a bar of 0.40 and 1.31 for predicting no change", "least_change_taken_as_resolved": "0.65 eV"}, "hole barrier": {"bar": "missed, with an error in a change of substrate of 0.80 eV, against a bar of 0.40 and 1.71 for predicting no change", "least_change_taken_as_resolved": "0.8 eV"}}, "failed": {"a barrier's change between two metals on one substrate": "an error of 0.44 eV, against a bar of 0.40 and 0.38 for predicting no change", "work of separation": "an error in a change of 1.04 J/m², against a bar of 0.45 and 0.54 for predicting no change"}}, "known_limit": "Against measurements of liquid metals on crystals with a gap, this method's works of separation did worse than predicting no change. They are those of ideal, clean faces, and can be many times the measured ones, above all on diamond, SiC and nitrides.", "warnings": ["Nothing tests how far the two crystals would react in time, or whether this interface could be grown. Other faces, endings or oxygen contents can give very different values."], "caution": "Some of these results are doubtful; see the notes after them.", "substrate": {"formula": "ZrSe2", "space_group": "P-3m1", "lattice_lengths_A": [3.796, 3.796, 6.192], "face": "(0001)", "cells_in_the_ending": 1, "outer_planes_before_relaxing": "Se, Zr at 1.6 Å", "on_the_relaxed_bare_face": "each element's outermost atom lies at a depth of 0.0 Å for Se and 1.6 Å for Zr", "hse06_gap_eV": 0.85, "r2scan_rvv10_gap_without_spin_orbit_coupling_eV": 0.6, "spin_orbit_coupling_included": true, "bare_ionisation_energy_eV": 5.94, "bare_electron_affinity_eV": 5.1}, "film": {"formula": "CoB", "space_group": "Pnma", "lattice_lengths_A": [5.106, 3.041, 3.88], "face": "(001)", "cells_in_the_ending": 1, "outer_planes_before_relaxing": "CoB, CoB at 1.0 Å, CoB at 1.9 Å, CoB at 2.9 Å", "on_the_relaxed_bare_face": "each element's outermost atom lies at a depth of 0.0 Å for Co and 0.0 Å for B", "note": "The lattice lengths are the unstrained crystal's, and the bare levels the strained film's.", "bare_work_function_eV": 4.91}, "fit": "6 cells of CoB(001) on 7 of ZrSe₂(0001), with [130] along [5-4-10], in 87.3 Å² and 228 atoms; the film is strained by −1.7% and −4.7% in the plane and +3.0% along its normal", "values": {"electron_barrier_eV": 0.16, "hole_barrier_eV": 0.68, "work_of_separation_J_per_m2": 0.94, "shortest_distance_across_A": 2.35, "interface_dipole_eV": -0.35}, "standard_errors": {"electron_barrier_eV": 0.2, "hole_barrier_eV": 0.2, "interface_dipole_eV": 0.2}, "definitions": {"electron_barrier_eV": "The substrate's conduction edge less the Fermi level.", "hole_barrier_eV": "The Fermi level less the substrate's valence edge.", "work_of_separation_J_per_m2": "The energy to part the interface into two relaxed slabs, with the film still strained.", "shortest_distance_across_A": "The shortest distance between an atom of the substrate and one of the film.", "interface_dipole_eV": "How far joining raises the film's levels against the substrate's, from where a common vacuum level puts them.", "standard_errors": "Rough allowances for tied endings, a field in a slab, charge in r²SCAN's bands or a semimetal's gap on the k-mesh. They aren't statistical, and leave out the method's own error."}, "search": ["the learned potential PET-MAD, with D3's dispersion, relaxed 32 placings of 2 pairs of endings, and has a work of separation of 0.86 J/m² for this one", "ZrSe₂ ends, before relaxing and in one cell of its face, in Se, Zr at 1.6 Å", "CoB ends, before relaxing and in one cell of its face, in CoB, CoB at 1.0 Å, CoB at 1.9 Å, CoB at 2.9 Å"], "other_endings": ["in the same DFT with CoB ending in another arrangement of the same planes, which ranks 0.34 J/m² behind: electron barrier 0.16 eV, hole barrier 0.68 eV, dipole +0.10 eV and work of separation 0.89 J/m², with a bare work function of 5.36 eV for CoB and B–Se nearest across (its joined cell's furthest atom, of Se, moved 0.39 Å; less sure, for charge in r²SCAN's own bands)"], "bonding": "shortest distance across 2.35 Å (Co–Se, the film's atom first); contacts within 1.17 times their covalent radii and 0.7 Å of both atoms' shortest: Co–Se 6.9 per nm² at 2.35–2.63 Å", "structure": {"cell_A": [[-1.898, 9.862, 0.0], [-7.592, -6.575, 0.0], [0.0, 0.0, 48.0]], "symbols": "Se Zr Se Se Zr Se Se Zr Se Se Zr Se Se Zr Se Se Zr Se Se Zr Se Se Zr Se Se Zr Se Se Zr Se Se Zr Se Se Zr Se Se Zr Se Se Zr Se Se Zr Se Se Zr Se Se Zr Se Se Zr Se Se Zr Se Se Zr Se Se Zr Se Se Zr Se Se Zr Se Se Zr Se Se Zr Se Se Zr Se Se Zr Se Se Zr Se B Co Co B B Co Co B B Co Co B B Co Co B B Co Co B B Co Co B B Co Co B B Co Co B B Co Co B B Co Co B B Co Co B B Co Co B B Co Co B B Co Co B B Co Co B B Co Co B B Co Co B B Co Co B B Co Co B B Co Co B B Co Co B B Co Co B B Co Co B B Co Co B B Co Co B B Co Co B B Co Co B B Co Co B B Co Co B B Co Co B B Co Co B B Co Co B B Co Co B B Co Co B B Co Co B B Co Co B", "substrate_atoms": 84, "positions_from_the_learned_potential_A": [[-3.79, -2.19, 6.68], [-5.7, -3.3, 8.24], [-5.7, -1.09, 9.8], [-3.8, -2.19, 12.81], [-5.69, -3.29, 14.38], [-5.69, -1.1, 15.95], [-3.8, -2.19, 19.01], [-5.69, -3.29, 20.57], [-5.69, -1.1, 22.14], [-3.77, -2.12, 25.19], [-5.72, -3.3, 26.56], [-5.86, -1.25, 28.33], [-5.69, 1.1, 6.68], [-7.6, -0.01, 8.24], [-7.59, 2.19, 9.8], [-5.69, 1.1, 12.81], [-7.59, -0.0, 14.38], [-7.59, 2.19, 15.95], [-5.69, 1.1, 19.01], [-7.59, -0.0, 20.57], [-7.59, 2.19, 22.14], [-5.58, 1.06, 25.18], [-7.57, 0.02, 26.58], [-7.64, 2.19, 28.16], [-1.9, 1.1, 6.68], [-3.8, -0.01, 8.24], [-3.8, 2.19, 9.8], [-1.9, 1.1, 12.81], [-3.8, -0.0, 14.38], [-3.8, 2.19, 15.95], [-1.9, 1.1, 19.01], [-3.8, -0.0, 20.57], [-3.8, 2.19, 22.14], [-2.02, 1.08, 25.23], [-3.85, -0.05, 26.93], [-3.78, 2.25, 28.45], [-3.79, 4.38, 6.68], [-5.7, 3.28, 8.24], [-5.7, 5.48, 9.8], [-3.8, 4.38, 12.81], [-5.69, 3.29, 14.38], [-5.69, 5.48, 15.95], [-3.8, 4.38, 19.01], [-5.69, 3.29, 20.57], [-5.69, 5.48, 22.14], [-3.79, 4.34, 25.19], [-5.73, 3.26, 26.7], [-5.82, 5.51, 28.3], [-7.59, 4.38, 6.68], [-1.9, 9.85, 8.24], [-7.59, -4.38, 9.8], [-7.59, 4.38, 12.81], [0.0, 0.0, 14.38], [-7.59, -4.38, 15.95], [-7.59, 4.38, 19.01], [0.0, 0.0, 20.57], [-7.59, -4.38, 22.14], [-7.52, 4.36, 25.03], [-9.44, 3.27, 26.5], [-7.55, -4.47, 28.21], [-7.59, -2.19, 6.68], [-1.9, 3.28, 8.24], [-1.9, 5.48, 9.8], [-7.59, -2.19, 12.81], [-1.9, 3.29, 14.38], [-1.9, 5.48, 15.95], [-7.59, -2.19, 19.01], [-1.9, 3.29, 20.57], [-1.9, 5.48, 22.14], [-7.65, -2.22, 25.07], [-1.86, 3.28, 26.71], [-1.83, 5.56, 28.26], [-1.9, 7.67, 6.68], [-3.8, 6.57, 8.24], [-1.9, -1.09, 9.8], [-1.9, 7.67, 12.81], [-3.8, 6.57, 14.38], [-1.9, -1.1, 15.95], [-1.9, 7.67, 19.01], [-3.8, 6.57, 20.57], [-1.9, -1.1, 22.14], [-1.94, 7.6, 25.06], [-3.83, 6.53, 26.68], [-1.72, -1.15, 28.24], [-8.13, -3.48, 41.32], [-0.61, 1.12, 41.31], [-6.4, -3.89, 40.52], [-6.26, -1.85, 40.49], [-1.26, 0.56, 39.47], [-1.1, 2.62, 39.39], [-6.79, -2.31, 38.46], [-6.93, -4.35, 38.46], [-8.14, -3.48, 37.46], [-0.7, 1.05, 37.45], [-6.39, -3.88, 36.49], [-6.25, -1.84, 36.48], [-1.25, 0.58, 35.47], [-1.11, 2.62, 35.46], [-6.79, -2.32, 34.49], [-6.94, -4.35, 34.47], [-8.14, -3.49, 33.48], [-0.7, 1.05, 33.48], [-6.37, -3.88, 32.49], [-6.23, -1.82, 32.47], [-1.24, 0.6, 31.43], [-1.04, 2.6, 31.46], [-6.8, -2.27, 30.55], [-6.94, -4.37, 30.48], [-8.13, 4.19, 41.32], [-8.21, 2.21, 41.31], [-6.4, 3.78, 40.52], [-6.26, 5.82, 40.49], [-8.85, 1.66, 39.47], [-8.69, 3.71, 39.39], [-6.79, 5.36, 38.46], [-6.93, 3.32, 38.46], [-8.14, 4.19, 37.46], [-8.29, 2.14, 37.45], [-6.39, 3.79, 36.49], [-6.25, 5.83, 36.48], [-8.84, 1.67, 35.47], [-8.7, 3.72, 35.46], [-6.8, 5.36, 34.49], [-6.95, 3.32, 34.48], [-8.16, 4.18, 33.47], [-8.31, 2.15, 33.48], [-6.38, 3.8, 32.53], [-6.23, 5.84, 32.46], [-8.84, 1.69, 31.45], [-8.69, 3.74, 31.43], [-6.77, 5.28, 30.51], [-6.94, 3.32, 30.62], [-6.24, 2.0, 41.32], [-6.31, 0.02, 41.31], [-4.5, 1.59, 40.52], [-4.36, 3.63, 40.49], [-6.95, -0.53, 39.47], [-6.79, 1.52, 39.39], [-4.89, 3.17, 38.46], [-5.03, 1.13, 38.46], [-6.25, 2.0, 37.46], [-6.39, -0.05, 37.45], [-4.49, 1.6, 36.49], [-4.35, 3.64, 36.48], [-6.94, -0.52, 35.47], [-6.8, 1.53, 35.46], [-4.9, 3.18, 34.5], [-5.04, 1.13, 34.49], [-6.27, 2.0, 33.5], [-6.4, -0.04, 33.48], [-4.49, 1.6, 32.58], [-4.34, 3.65, 32.49], [-6.9, -0.46, 31.46], [-6.83, 1.58, 31.48], [-4.92, 3.06, 30.59], [-5.13, 1.07, 30.77], [-2.44, 5.29, 41.32], [-2.51, 3.31, 41.31], [-8.3, -1.7, 40.52], [-8.16, 0.34, 40.49], [-3.16, 2.75, 39.47], [-3.0, 4.81, 39.39], [-8.69, -0.12, 38.46], [-1.23, 4.42, 38.46], [-2.45, 5.28, 37.46], [-2.6, 3.24, 37.45], [-8.28, -1.69, 36.49], [-8.14, 0.35, 36.48], [-3.14, 2.77, 35.47], [-3.0, 4.81, 35.46], [-8.69, -0.12, 34.5], [-1.24, 4.42, 34.48], [-2.46, 5.28, 33.5], [-2.58, 3.24, 33.5], [-8.27, -1.68, 32.54], [-8.14, 0.37, 32.43], [-3.09, 2.81, 31.51], [-3.01, 4.82, 31.52], [-1.24, 6.3, 30.54], [-1.26, 4.36, 30.71], [-4.34, -0.19, 41.32], [-4.41, -2.17, 41.31], [-2.6, -0.6, 40.52], [-2.47, 1.43, 40.49], [-5.06, -2.73, 39.47], [-4.9, -0.67, 39.39], [-2.99, 0.98, 38.46], [-3.13, -1.06, 38.46], [-4.35, -0.2, 37.46], [-4.5, -2.24, 37.45], [-2.59, -0.6, 36.49], [-2.45, 1.45, 36.48], [-5.04, -2.71, 35.47], [-4.9, -0.66, 35.46], [-2.99, 0.97, 34.51], [-3.14, -1.06, 34.49], [-4.36, -0.2, 33.51], [-4.5, -2.24, 33.5], [-2.59, -0.55, 32.54], [-2.42, 1.47, 32.46], [-5.03, -2.71, 31.46], [-4.86, -0.69, 31.49], [-3.15, 0.99, 30.56], [-3.15, -1.04, 30.69], [-4.34, 7.48, 41.32], [-4.41, 5.5, 41.31], [-2.6, 7.07, 40.52], [-2.47, 9.1, 40.49], [-5.06, 4.94, 39.47], [-4.9, 7.0, 39.39], [-2.99, 8.65, 38.46], [-3.13, 6.61, 38.46], [-4.35, 7.48, 37.46], [-4.5, 5.43, 37.45], [-2.59, 7.08, 36.49], [-2.45, 9.12, 36.48], [-5.04, 4.96, 35.47], [-4.9, 7.01, 35.46], [-3.0, 8.65, 34.5], [-3.14, 6.61, 34.48], [-4.36, 7.48, 33.5], [-4.51, 5.44, 33.5], [-2.59, 7.1, 32.54], [-2.44, 9.15, 32.44], [-5.0, 4.97, 31.48], [-4.91, 7.03, 31.48], [-3.12, 8.57, 30.55], [-3.18, 6.59, 30.7]], "relaxed_positions_A": [[-3.79, -2.19, 6.68], [-5.7, -3.3, 8.24], [-5.7, -1.09, 9.8], [-3.8, -2.19, 12.81], [-5.69, -3.29, 14.38], [-5.69, -1.1, 15.95], [-3.8, -2.19, 19.01], [-5.69, -3.29, 20.57], [-5.69, -1.1, 22.14], [-3.77, -2.11, 25.19], [-5.73, -3.3, 26.54], [-5.87, -1.26, 28.33], [-5.69, 1.1, 6.68], [-7.6, -0.01, 8.24], [-7.59, 2.19, 9.8], [-5.69, 1.1, 12.81], [-7.59, 0.0, 14.38], [-7.59, 2.19, 15.95], [-5.69, 1.1, 19.01], [-7.59, 0.0, 20.57], [-7.59, 2.19, 22.14], [-5.6, 1.06, 25.21], [-7.6, -0.01, 26.6], [-7.66, 2.17, 28.17], [-1.9, 1.1, 6.68], [-3.8, -0.01, 8.24], [-3.8, 2.19, 9.8], [-1.9, 1.1, 12.81], [-3.8, 0.0, 14.38], [-3.8, 2.19, 15.95], [-1.9, 1.1, 19.01], [-3.8, 0.0, 20.57], [-3.8, 2.19, 22.14], [-2.02, 1.06, 25.2], [-3.86, -0.04, 26.93], [-3.77, 2.24, 28.46], [-3.79, 4.38, 6.68], [-5.7, 3.28, 8.24], [-5.7, 5.48, 9.8], [-3.8, 4.38, 12.81], [-5.69, 3.29, 14.38], [-5.69, 5.48, 15.95], [-3.8, 4.38, 19.01], [-5.69, 3.29, 20.57], [-5.69, 5.48, 22.14], [-3.8, 4.34, 25.19], [-5.74, 3.26, 26.74], [-5.81, 5.51, 28.29], [-7.59, 4.38, 6.68], [-1.9, 9.85, 8.24], [-7.59, -4.38, 9.8], [-7.59, 4.38, 12.81], [0.0, 0.0, 14.38], [-7.59, -4.38, 15.95], [-7.59, 4.38, 19.01], [0.0, 0.0, 20.57], [-7.59, -4.38, 22.14], [-7.53, 4.34, 25.05], [-9.47, 3.26, 26.53], [-7.56, -4.46, 28.16], [-7.59, -2.19, 6.68], [-1.9, 3.28, 8.24], [-1.9, 5.48, 9.8], [-7.59, -2.19, 12.81], [-1.9, 3.29, 14.38], [-1.9, 5.48, 15.95], [-7.59, -2.19, 19.01], [-1.9, 3.29, 20.57], [-1.9, 5.48, 22.14], [-7.66, -2.22, 25.06], [-1.88, 3.25, 26.71], [-1.85, 5.53, 28.25], [-1.9, 7.67, 6.68], [-3.8, 6.57, 8.24], [-1.9, -1.09, 9.8], [-1.9, 7.67, 12.81], [-3.8, 6.57, 14.38], [-1.9, -1.1, 15.95], [-1.9, 7.67, 19.01], [-3.8, 6.57, 20.57], [-1.9, -1.1, 22.14], [-1.94, 7.6, 25.05], [-3.83, 6.52, 26.66], [-1.74, -1.16, 28.25], [-8.13, -3.47, 41.37], [-0.61, 1.12, 41.35], [-6.4, -3.88, 40.57], [-6.26, -1.85, 40.53], [-1.26, 0.57, 39.51], [-1.1, 2.62, 39.44], [-6.79, -2.3, 38.5], [-6.92, -4.34, 38.5], [-8.14, -3.48, 37.51], [-0.7, 1.05, 37.49], [-6.38, -3.88, 36.53], [-6.24, -1.83, 36.52], [-1.24, 0.58, 35.51], [-1.1, 2.63, 35.5], [-6.78, -2.3, 34.53], [-6.94, -4.35, 34.51], [-8.13, -3.48, 33.52], [-0.71, 1.04, 33.49], [-6.37, -3.88, 32.54], [-6.23, -1.8, 32.49], [-1.24, 0.59, 31.45], [-0.99, 2.6, 31.49], [-6.8, -2.28, 30.57], [-6.9, -4.35, 30.54], [-8.13, 4.2, 41.37], [-8.2, 2.22, 41.35], [-6.4, 3.79, 40.57], [-6.26, 5.82, 40.53], [-8.85, 1.66, 39.51], [-8.69, 3.72, 39.44], [-6.79, 5.37, 38.5], [-6.92, 3.33, 38.5], [-8.14, 4.19, 37.51], [-8.29, 2.15, 37.49], [-6.38, 3.79, 36.53], [-6.24, 5.84, 36.52], [-8.84, 1.68, 35.51], [-8.69, 3.72, 35.5], [-6.79, 5.37, 34.54], [-6.95, 3.32, 34.51], [-8.15, 4.19, 33.51], [-8.32, 2.14, 33.49], [-6.37, 3.81, 32.56], [-6.22, 5.85, 32.5], [-8.85, 1.68, 31.46], [-8.66, 3.75, 31.46], [-6.77, 5.31, 30.51], [-6.91, 3.35, 30.64], [-6.23, 2.01, 41.37], [-6.3, 0.03, 41.35], [-4.5, 1.59, 40.57], [-4.36, 3.63, 40.53], [-6.95, -0.53, 39.51], [-6.79, 1.53, 39.44], [-4.89, 3.17, 38.5], [-5.03, 1.14, 38.5], [-6.24, 2.0, 37.51], [-6.39, -0.04, 37.49], [-4.48, 1.6, 36.53], [-4.34, 3.65, 36.52], [-6.94, -0.51, 35.51], [-6.8, 1.53, 35.5], [-4.89, 3.18, 34.54], [-5.05, 1.13, 34.53], [-6.26, 2.01, 33.53], [-6.41, -0.04, 33.48], [-4.49, 1.61, 32.6], [-4.32, 3.66, 32.51], [-6.88, -0.43, 31.45], [-6.83, 1.62, 31.5], [-4.9, 3.07, 30.59], [-5.15, 1.05, 30.79], [-2.44, 5.3, 41.37], [-2.51, 3.32, 41.35], [-8.29, -1.69, 40.57], [-8.16, 0.34, 40.53], [-3.16, 2.76, 39.51], [-2.99, 4.82, 39.44], [-8.68, -0.11, 38.5], [-1.23, 4.42, 38.5], [-2.45, 5.29, 37.51], [-2.59, 3.25, 37.49], [-8.28, -1.68, 36.53], [-8.14, 0.36, 36.52], [-3.14, 2.77, 35.51], [-3.0, 4.82, 35.5], [-8.68, -0.11, 34.54], [-1.24, 4.42, 34.52], [-2.45, 5.29, 33.54], [-2.59, 3.23, 33.51], [-8.27, -1.67, 32.56], [-8.13, 0.38, 32.46], [-3.05, 2.84, 31.51], [-3.0, 4.84, 31.56], [-1.23, 6.31, 30.55], [-1.29, 4.34, 30.74], [-4.33, -0.18, 41.37], [-4.41, -2.16, 41.35], [-2.6, -0.6, 40.57], [-2.46, 1.44, 40.53], [-5.05, -2.72, 39.51], [-4.89, -0.66, 39.44], [-2.99, 0.98, 38.5], [-3.13, -1.05, 38.5], [-4.34, -0.19, 37.51], [-4.49, -2.23, 37.49], [-2.59, -0.59, 36.53], [-2.45, 1.46, 36.52], [-5.04, -2.7, 35.51], [-4.9, -0.66, 35.5], [-2.99, 0.99, 34.55], [-3.15, -1.06, 34.53], [-4.35, -0.19, 33.54], [-4.51, -2.25, 33.52], [-2.57, -0.56, 32.57], [-2.42, 1.49, 32.48], [-5.03, -2.71, 31.49], [-4.82, -0.69, 31.53], [-3.12, 1.01, 30.58], [-3.13, -1.03, 30.71], [-4.33, 7.49, 41.37], [-4.41, 5.51, 41.35], [-2.6, 7.07, 40.57], [-2.46, 9.11, 40.53], [-5.05, 4.95, 39.51], [-4.89, 7.01, 39.44], [-2.99, 8.65, 38.5], [-3.13, 6.62, 38.5], [-4.34, 7.48, 37.51], [-4.49, 5.44, 37.49], [-2.59, 7.08, 36.53], [-2.45, 9.13, 36.52], [-5.04, 4.97, 35.51], [-4.9, 7.01, 35.5], [-2.99, 8.66, 34.54], [-3.15, 6.61, 34.52], [-4.36, 7.49, 33.53], [-4.52, 5.43, 33.51], [-2.59, 7.1, 32.57], [-2.43, 9.16, 32.47], [-4.99, 4.99, 31.49], [-4.91, 7.06, 31.53], [-3.11, 8.57, 30.54], [-3.19, 6.59, 30.73]], "largest_force_eV_per_A": 0.031}, "notes_on_the_results": {"warnings": ["The Fermi level has reached r²SCAN's own conduction band, whose carriers hold it back, so the barriers are less sure. The edges are read just behind the relaxed atoms."]}, "run_times": ["structure search with the learned potential PET-MAD and D3 (228 atoms): 441 s on 16 vCPUs (AMD EPYC).", "r²SCAN+rVV10 potentials and edges of a bulk crystal in our DFT code (3 atoms): 6 s on 16 vCPUs (AMD EPYC).", "HSE06 band edges of a bulk crystal in our DFT code (3 atoms): 7 s on 16 vCPUs (AMD EPYC).", "r²SCAN+rVV10 relaxation of a slab in our DFT code, 5 runs (84 to 228 atoms): 53 to 1,343 s each on 16 vCPUs (AMD EPYC, Intel Xeon).", "r²SCAN+rVV10 single point of a slab in our DFT code, 2 runs (228 atoms): 556 to 822 s each on 60 vCPUs (Intel Xeon).", "r²SCAN+rVV10 single point of a slab in our DFT code, 3 runs (84 to 144 atoms): 182 to 260 s each on 16 vCPUs (AMD EPYC)."]}